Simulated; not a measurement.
{"reaction": "WBr5 + SiH2I2 → WBr4I + SiH2BrI", "what": "Exchange of ligands in the gas: Br on W changes places with I on the Si of SiH2I2.", "about": "One reaction of two uncharged molecules in the gas. The first is a precursor for atomic layer or chemical vapour deposition, a fragment of one or the product of its earlier exchanges, and the other a co-reactant, etchant, by-product or radical that it may meet. Such reactions run where doses overlap, and are only analogues of those on a surface. The reaction was listed by rule, so the same pair may react faster in another way, and its molecules may never have been made. Each is taken as a monomer, though some, such as BH3 and many of Al's, dimerise. Formulas show which atoms are joined, and no multiple bonds.", "method": {"program": "PySCF 2.15.1, in Gaussian basis sets with density fitting. Elements beyond Kr have scalar-relativistic core potentials, and lighter ones no relativity.", "search": "The learned potential OrbMol-v2 searched each molecule's shapes, conformers and spins. It sought the path from random guesses with the bonds half made, and by drawing the free molecules together, and followed each saddle down on both sides. Isomers of one complex are taken to interconvert freely.", "structures": "The lowest few forms of each molecule and the lowest path's saddles were relaxed in ωB97X-D3(BJ), in def2-TZVP with def2-SVP on C and H. So were that path's intermediates, and the reactants' complex and the deepest one where the potential binds them by over 34 kJ/mol, in one whole spin. That functional also gave the harmonic vibrations (by finite differences), the dipoles, the Mayer bond orders and the Hirshfeld charges, whose free atoms are spherical, spin-restricted Hartree–Fock ones.", "energies": "Single points on those structures in def2-TZVPD, with no counterpoise correction. ωB97M-V is the main method, and each molecule has the spin that is lowest in it. Open shells are unrestricted, and so is a singlet saddle, pair's complex or molecule with a partly filled d shell, where ωB97X-D3(BJ) finds that lower. Those states were tested for stability only in that functional, from which the others start. The d⁰ molecules of Cr, Ru and Os were tested too, unless a doubt says otherwise, but are taken as open shells only where all four functionals prefer that by 8 kJ/mol or more, since exact exchange favours it. Other singlet molecules are restricted and untested. r²SCAN has no exact exchange, and usually puts barriers too low. Spin–orbit coupling is left out, but for the levels of free O, OH and halogen atoms, which are from separate first-order PBE0 runs in our DFT code.", "CCSD(T)": "On restricted Hartree–Fock orbitals with a frozen core, in def2-TZVPP, plus MP2's change on going to def2-QZVPP. It isn't extrapolated to a complete basis. Transition metals' outer s and p shells, and the d shells of Ga to Br and In to I, are correlated in these valence bases with no counterpoise correction, which overbinds their saddles and complexes (by up to 26 kJ/mol, or 39%, in a few tests in MP2).", "thermal_terms": "Ideal gases at 1 bar, of rigid rotors with unscaled harmonic vibrations, each in one conformer. The entropy of modes under about 100 cm⁻¹ is damped by Grimme's formula. All the methods share these terms.", "rates": "Transition-state theory from the free reactants over each saddle, with Eckart's tunnelling. That is in series with their meeting, as hard spheres 5 Å across, and with the products' parting, by detailed balance with such a meeting (or for a single product, with its falling apart at kT/h). They're forward rates, in the limit of high pressure, with any complex in a steady state. An error of 10 kJ/mol changes one eightfold at 300 °C. The shared entropies' error can be tenfold too, and isn't in the spread."}, "known_errors": ["Against measurements on small molecules, ωB97M-V missed three of our five marks. Its reaction enthalpies are off by 7 kJ/mol on average (8%) in 27 cases with no transition metal, which passed, and by 20 (24%) in 14 with one, which missed. Its 16 rates of abstraction are off threefold on average, which passed. Its 12 other rates are off twentyfold, and their changes between like cases by 106%, which missed. The worst are its only two of transition metals: Ti(NMe2)4 with NH3 is ten million times too slow, for no known reason, and Fe(CO)4 with H2, which changes spin, 20,000 times too fast. Its 20 activation energies are off by 7 kJ/mol (42%), which missed. In that order CCSD(T), which lacks that Ti case, is off by 6%, 16%, elevenfold, eightfold and 21%. Four more cases have no calculated rate. Nearly all the rates are of silanes and germanes, and none is of Mo, W, Ru, Rh or Ir, nor of an exchange between centres, a silylation, an addition to an oxo or a transfer of O.", "In 47 random cases with a rate, most of them small, a separate search from other random starts gave one over ten times higher in 1 (2%), by 300,000 times, and over ten times lower in 2.", "DFT refines only the potential's lowest saddle for a stage, unless that fails. "], "molecules": {"WBr5": {"spin": "doublet", "reacting_bonds": ["W–Br 2.39 Å, order 1.20"], "charges_e": ["W +0.39"], "dipole_D": 1.19, "symmetry_number": 2}, "SiH2I2": {"spin": "singlet", "reacting_bonds": ["Si–I 2.41 Å, order 1.18"], "charges_e": ["Si +0.24"], "dipole_D": 0.84, "symmetry_number": 2}, "WBr4I": {"spin": "doublet", "reacting_bonds": ["W–I 2.56 Å, order 1.30"], "charges_e": ["W +0.35"], "dipole_D": 0.08, "symmetry_number": 2}, "SiH2BrI": {"spin": "singlet", "reacting_bonds": ["Si–Br 2.20 Å, order 1.17"], "charges_e": ["Si +0.27"], "dipole_D": 1.02, "symmetry_number": 1}}, "reaction_enthalpy_at_298_K_kJ_mol": {"ωB97M-V": -7.9, "PW6B95-D3(BJ)": -10.8, "PBE0-D3(BJ)": -8.6, "r²SCAN-D4": -8.2, "CCSD(T)": -12.0, "range": "4.1 kJ/mol, 43% of their mean size", "signs": "agree"}, "of_which_zero_point_kJ_mol": 0.1, "reaction_entropy_at_298_K_J_mol_K": 6.6, "ωB97M-V_reaction_free_energy_at_1_bar_kJ_mol": {"100 °C": -10.2, "200 °C": -10.6, "300 °C": -11.0, "400 °C": -11.3}, "paths": [{"whole_spin": "doublet", "tries": 192, "path": "The lowest found. A lower one may exist.", "stages": [{"saddle_between": "the reactants' complex and the products' complex, by descents in DFT", "imaginary_mode_cm-1": "87i", "enthalpy_over_the_free_reactants_at_298_K_kJ_mol": {"ωB97M-V": 58.5, "PW6B95-D3(BJ)": 38.5, "PBE0-D3(BJ)": 42.3, "r²SCAN-D4": 57.5, "range": "20.0 kJ/mol, 41% of their mean size", "signs": "agree"}, "of_which_zero_point_kJ_mol": 2.6, "entropy_at_298_K_J_mol_K": -197.3, "parting": ["W–Br 2.64 Å, order 0.57", "Si–I 2.73 Å, order 0.63"], "forming": ["W–I 2.75 Å, order 0.75", "Si–Br 2.45 Å, order 0.73"], "charge_on_the_first_reactants_atoms_e": 0.01, "spin_on_them": 0.96, "structure_Å": "W 0.00 0.00 0.00; Br 0.04 2.28 -0.74; Br 2.31 -0.07 0.69; Br 0.45 -0.95 -2.17; Br -0.83 0.48 2.21; Br -0.36 -2.51 0.71; I -2.64 -0.37 -0.66; Si -2.38 -3.09 -0.57; H -2.18 -4.41 0.08; H -1.85 -3.10 -1.94; I -4.83 -3.18 -0.52"}], "lowest_complexes_found": [{"what": "the reactants' complex", "enthalpy_over_the_free_reactants_at_298_K_kJ_mol": {"ωB97M-V": -9.2, "PW6B95-D3(BJ)": -20.6, "PBE0-D3(BJ)": -14.5, "r²SCAN-D4": 1.3, "range": "21.9 kJ/mol, 192% of their mean size", "signs": "too near zero to tell"}, "entropy_at_298_K_J_mol_K": -174.8, "parting": ["W–Br 2.46 Å, order 1.02", "Si–I 2.45 Å, order 1.01"], "forming": ["W–I 2.95 Å, order 0.50", "Si–Br 3.32 Å, order 0.07"], "charge_on_the_first_reactants_atoms_e": -0.18, "spin_on_them": 1.0}]}], "rates": {"°C": [100, 200, 300, 400], "log10_rate_constant_cm3_per_molecule_and_s": {"ωB97M-V": [-25.0, -23.2, -22.0, -21.1], "PW6B95-D3(BJ)": [-22.2, -21.0, -20.2, -19.6], "PBE0-D3(BJ)": [-22.7, -21.4, -20.5, -19.9], "r²SCAN-D4": [-24.9, -23.1, -21.9, -21.0], "range": [2.8, 2.2, 1.8, 1.5]}, "ωB97M-V_log10_chance_per_collision": [-15.2, -13.4, -12.3, -11.4], "ωB97M-V_limited_at_300_°C_by": "a saddle", "ωB97M-V_tunnelling_factor_at_the_highest_saddle": [1.0, 1.0, 1.0, 1.0]}, "doubts": ["An open 5d shell has strong spin–orbit coupling, which is left out, and can move these energies by tens of kJ/mol."], "run_times": ["search over shapes, conformers and spins, with the learned potential OrbMol-v2, 4 runs (5 to 6 atoms): 13 to 26 s each on 4 vCPUs (AMD EPYC).", "ωB97X-D3(BJ) relaxations and vibrations, and single points in four functionals, in PySCF, 2 runs (6 atoms): 6,955 to 7,452 s each on 16 vCPUs (AMD EPYC).", "ωB97X-D3(BJ) relaxations and vibrations, and single points in four functionals, in PySCF, 2 runs (5 atoms): 118 to 175 s each on 4 vCPUs (AMD EPYC).", "search for a reaction's path, with the learned potential OrbMol-v2, 2 runs (11 atoms): 153 to 401 s each on 16 vCPUs (AMD EPYC, Intel Xeon).", "ωB97X-D3(BJ) saddle search and vibrations, and single points in four functionals, in PySCF (11 atoms): 15,118 s on 32 vCPUs (AMD EPYC).", "ωB97X-D3(BJ) relaxation of a complex, its vibrations, and single points in four functionals, in PySCF (11 atoms): 10,346 s on 32 vCPUs (AMD EPYC).", "CCSD(T) in a triple-zeta basis, and MP2 in that and a quadruple-zeta one, in PySCF, 2 runs (6 atoms): 10,660 to 14,726 s each on 32 vCPUs (AMD EPYC, Intel Xeon).", "CCSD(T) in a triple-zeta basis, and MP2 in that and a quadruple-zeta one, in PySCF, 2 runs (5 atoms): 105 to 122 s each on 8 vCPUs (AMD EPYC)."]}